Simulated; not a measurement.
{"formula": "FrHF2", "space_group": "I4/mcm", "property": "relaxed structure and formation energy", "method": {"name": "r²SCAN", "program": "dft", "known_error": "On oxides and halides in our tests, it missed measured formation enthalpies by 0.07 eV per atom and volumes by 1% on average."}, "notes": ["A learned potential took the relaxation's first steps, and DFT finished it. No distortion of lower symmetry was looked for, except any that an order of spins or orbitals brings, so the crystal may be unstable against one.", "The values with spin–orbit coupling rest on a further run, with no atom moved. All the others leave it out.", "The hull is built from a list of measured and predicted phases of these elements, in the same method. Most of those were relaxed by a learned potential and then loosely by DFT, which in a few left the potential's cell as it was.", "The formation energy leaves out zero-point energy, which matters with so much hydrogen.", "The formation energy is relative to bcc Fr (a calculated form, as the solid has never been made), H₂ molecules and F₂ molecules.", "Nearly all the compounds of Fr from which the hull is built are copies of like elements' compounds, so a missing competing phase is likelier than usual.", "Francium has no stable isotope, so this crystal is radioactive.", "The gap of a halide in r²SCAN is typically 25 to 35% too narrow, by our tests.", "With spin–orbit coupling a gap in r²SCAN is usually too narrow, so it needn't be nearer the real one than the gap without."], "structure": {"cell": {"a": 6.231, "c": 8.069}, "sites": [["Fr", "4a", 0, 0, 0.25], ["H", "4d", 0, 0.5, 0], ["F", "8h", 0.1292, 0.6292, 0]], "relaxed_in": "r²SCAN", "before_relaxation": {"source": "a guess, made by putting other elements into another crystal's structure, with its cell estimated from like compounds, by learned potentials and a fit to DFT's volumes", "space_group": "I4/mcm", "cell": {"a": 6.208, "c": 7.922}, "sites": [["Fr", "4a", 0, 0, 0.25], ["H", "4d", 0, 0.5, 0], ["F", "8h", 0.132, 0.632, 0]]}}, "values": {"formation_energy_eV_per_atom": -2.365, "energy_above_hull_meV_per_atom": 0, "band_gap_eV": 6.63, "gap_is_direct": true, "least_direct_gap_eV": 6.63, "density_g_per_cm3": 5.56, "volume_Å3_per_atom": 19.58, "magnetic_order": "none", "formation_energy_with_spin_orbit_eV_per_atom": -2.365, "band_gap_with_spin_orbit_eV": 6.44, "least_direct_gap_with_spin_orbit_eV": 6.44, "dimensions_of_bonding": 3, "is_polar": false, "nearest_neighbours_Å": {"H–F": 1.14, "Fr–F": 3.17}, "neighbours": {"Fr": "8 F at 3.17 Å", "H": "2 F at 1.14 Å (180° apart)", "F": "1 H at 1.14 Å and 4 Fr at 3.17 Å"}, "lowest_mixture_of_other_formulas": [{"formula": "FrH2F3", "space_group": "P2_12_12_1", "share_of_atoms": 0.75, "formation_energy_eV_per_atom": -2.173, "structure_is_by_analogy": true}, {"formula": "FrF", "space_group": "Fm-3m", "share_of_atoms": 0.25, "formation_energy_eV_per_atom": -2.761, "structure_is_by_analogy": true}], "energy_above_that_mixture_meV_per_atom": -45}, "notes_on_the_results": {"notes": ["Another structure of this formula, one built by analogy with a form of CsHF₂, in space group P4/mmm, lies 20 meV per atom above the crystal.", "The relaxed crystal is itself among the listed phases, one built by analogy with a form of CsHF₂.", "No moments survive from a start with parallel spins.", "The band gap is direct, at Γ."]}, "run_times": {"relaxation_and_ground_state": ["The learned potential PET-MAD, first guess at the structure, which DFT may not use (8 atoms): 11 s on 4 vCPUs (AMD EPYC).", "r²SCAN single point, 3 runs (8 atoms): from 6 s (75 k-points) to 12 s (75 k-points, spin-polarised) on 4 vCPUs (Intel Xeon), summing to 29 s.", "r²SCAN relaxation (8 atoms, 75 k-points, 7 steps): 28 s on 4 vCPUs (Intel Xeon).", "r²SCAN single point with band energies, 2 runs (8 atoms, 75 k-points): 8 s (bands at 3 k-points) and 13 s (bands at 59 k-points) on 4 vCPUs (Intel Xeon).", "r²SCAN+SOC single point with band energies (8 atoms, 75 k-points, bands at 7 k-points): 53 s on 4 vCPUs (Intel Xeon).", "r²SCAN+SOC single point with band energies (8 atoms, 75 k-points, with a search for the band edges over many further k-points): 36 s on 16 vCPUs (Intel Xeon).", "Together these used 19 vCPU-minutes."]}}